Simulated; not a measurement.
{"formula": "Ra4CaCl10", "space_group": "I4/m", "property": "Bader charges", "method": {"name": "r²SCAN+rVV10, with Bader's analysis of the density", "program": "our DFT code", "known_error": "In our tests on over 100 crystals, our DFT code's and VASP's mean charges of an element differed by 0.01 e in the median, and by about 0.3 e at most, in perchlorates, where our DFT code's match a calculation with all the electrons."}, "notes": ["A Bader charge is not an oxidation state: in a salt it's usually smaller, and in an alloy it also counts how the atoms share the space.", "Our own script averages the atoms' charges, and gives any maximum of the density on a bond between two like atoms of a non-metal or metalloid to those atoms.", "The values leave out spin–orbit coupling.", "The remaining notes are on the crystal's structure and ground state.", "Nearly all the compounds of Ra from which the hull is built are copies of like elements' compounds, so a missing competing phase is likelier than usual.", "The gap of a halide in r²SCAN+rVV10 is typically 25 to 35% too narrow, by our tests."], "structure": {"cell": {"a": 11.563, "c": 7.337}, "sites": [["Ra", "8h", 0.204, 0.3986, 0], ["Ca", "2a", 0, 0, 0], ["Cl", "4d", 0, 0.5, 0.25], ["Cl", "16i", 0.0945, 0.1887, 0.2342]], "relaxed_in": "r²SCAN+rVV10", "starting_structure": "a guess, made by putting other elements into another crystal's structure, with its cell estimated from like compounds, by learned potentials and a fit to DFT's volumes"}, "values": {"mean_charges_e": {"Ra": 1.66, "Ca": 1.67, "Cl": -0.83}, "mean_basin_volumes_Å3": {"Ra": 30.3, "Ca": 14.5, "Cl": 33.2}}, "ground_state": {"method": "r²SCAN+rVV10", "program": "our DFT code", "energy_above_hull_meV_per_atom": 44, "magnetic_order": "none"}, "notes_on_the_results": {"notes": ["The basins leave out 5% of the cell, where the density is under 0.001 electrons per bohr³."]}, "run_times": {"this_property": ["Our DFT code, r²SCAN+rVV10 single point with Bader charges (15 atoms, 96 k-points): 19 s on 16 vCPUs (Intel Xeon)."]}}